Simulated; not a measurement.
{"material": "P6₃mc MoN(10-10) on I4/mmm Ba₂ZrO₄(001)", "family": "metals on semiconductors and insulators", "design": {"substrate": "Ba2ZrO4", "film": "MoN", "fit": 1}, "method": "One abrupt interface between two stoichiometric slabs in vacuum, at 0 K, with the film strained to the substrate. Indices are on the axes of each space group's standard setting. Each crystal was relaxed beforehand in r²SCAN+rVV10 in VASP. The learned potential PET-MAD ranked its faces and endings, and with D3 chose the arrangement, and but for magnetic metals and some other magnets set the film's thinning and inner displacements and each slab's far face, which DFT holds as they are. r²SCAN+rVV10 in our DFT code (PAW, 480 eV, dipole correction) relaxed up to 6 Å on each side of the interface, and the same atoms of each slab alone, for up to three pairs of endings. The values are those of the pair with the highest work of separation less the cost of its two cuts, which is the potential's less what the bare slabs gain in DFT. Band edges are those of the unstrained bulk crystals in HSE06, plus any spin–orbit shift from r²SCAN in VASP, lined up by the atoms' potentials in each slab's middle, and followed to the interface along any field there.", "check_against_measurements": {"summary": "The barriers were compared with published measurements on 249 pairs, whatever face was measured and with a pair's two barriers related by its measured gap, and were 0.45 eV off for electrons and 0.53 for holes (root mean square), with the largest misses on wide gaps. Their differences between two substrates under one metal beat predicting none, though for electrons only narrowly without the gaps of over 5 eV, but those between two metals on one substrate didn't: they were 0.44 eV off against 0.38, though 70% of those measured at 0.2 eV or more had the right sign. The works were compared with those of 62 pairs, mostly from liquid drops on ceramics or glass and then raised by 28% (the median by which the solid metals' calculated surface energies exceed their liquids' measured surface tensions), and were 0.76 J/m² too high on average, most of all on nitrides, SiC and diamond, and their differences were worse than predicting none (1.04 against 0.54 J/m²). The dipole is unchecked. Where two metals' barriers were calculated to differ by 0.65 eV or more, the measured difference was typically a third of that, so a ranking of metals is the calculation's, and may not hold in real contacts. The 25 electron barriers that were calculated at 0.6 eV or less, with 1.5 eV or more for holes, were 0.5 eV too low on average. About a fifth of the library was added after this comparison: most of its magnets, ordered alloys and semimetals, every crystal of over 24 atoms, and those with Pr, Nd or a noble gas. Eleven electron barriers with those metals, seven of them Cr's, were then 0.77 eV off, or 0.43 without Cr on BN, which was 2.2 eV too low. Three more were stopped unfinished.", "properties": {"electron barrier": {"bar": "missed, with an error in a change of substrate of 0.63 eV, against a bar of 0.40 and 1.31 for predicting no change", "least_change_taken_as_resolved": "0.65 eV"}, "hole barrier": {"bar": "missed, with an error in a change of substrate of 0.80 eV, against a bar of 0.40 and 1.71 for predicting no change", "least_change_taken_as_resolved": "0.8 eV"}}, "failed": {"a barrier's change between two metals on one substrate": "an error of 0.44 eV, against a bar of 0.40 and 0.38 for predicting no change", "work of separation": "an error in a change of 1.04 J/m², against a bar of 0.45 and 0.54 for predicting no change"}}, "known_limit": "Against measurements of liquid metals on crystals with a gap, this method's works of separation did worse than predicting no change. They are those of ideal, clean faces, and can be many times the measured ones, above all on diamond, SiC and nitrides. Our DFT code often warns that a k-mesh, which is shifted off Γ, lacks the crystal's symmetry. For 107 bulk crystals with that warning, the HSE06 gaps were within 0.1 eV of VASP's. Its effect on the slabs is untested.", "warnings": ["Nothing tests how far the two crystals would react in time, or whether this interface could be grown. Other faces, endings or oxygen contents can give very different values."], "substrate": {"formula": "Ba2ZrO4", "space_group": "I4/mmm", "lattice_lengths_A": [4.182, 4.182, 13.431], "face": "(001)", "cells_in_the_ending": 1, "outer_planes_before_relaxing": "BaO, ZrO₂ at 2.1 Å", "on_the_relaxed_bare_face": "each element's outermost atom lies at a depth of 0.0 Å for O, 0.1 Å for Ba and 2.1 Å for Zr", "hse06_gap_eV": 4.61, "r2scan_rvv10_gap_without_spin_orbit_coupling_eV": 3.61, "spin_orbit_coupling_included": true, "bare_ionisation_energy_eV": 4.72, "bare_electron_affinity_eV": 0.11}, "film": {"formula": "MoN", "space_group": "P6_3mc", "lattice_lengths_A": [5.733, 5.733, 5.637], "face": "(10-10)", "cells_in_the_ending": 1, "outer_planes_before_relaxing": "N₂, Mo₄ at 0.8 Å, N₂ at 1.7 Å, N₂ at 2.5 Å", "on_the_relaxed_bare_face": "each element's outermost atom lies at a depth of 0.0 Å for N and 0.7 Å for Mo", "note": "The lattice lengths are the unstrained crystal's, and the bare levels the strained film's.", "bare_work_function_eV": 4.2}, "fit": "1 cell of MoN(10-10) on 2 of Ba₂ZrO₄(001), with [1-210] along [1-10], in 35.0 Å² and 90 atoms; the film is strained by +4.9% and +3.1% in the plane and −2.7% along its normal", "values": {"electron_barrier_eV": 0.83, "hole_barrier_eV": 3.78, "work_of_separation_J_per_m2": 1.05, "shortest_distance_across_A": 2.25, "interface_dipole_eV": 3.26}, "standard_errors": {}, "definitions": {"electron_barrier_eV": "The substrate's conduction edge less the Fermi level.", "hole_barrier_eV": "The Fermi level less the substrate's valence edge.", "work_of_separation_J_per_m2": "The energy to part the interface into two relaxed slabs, with the film still strained.", "shortest_distance_across_A": "The shortest distance between an atom of the substrate and one of the film.", "interface_dipole_eV": "How far joining raises the film's levels against the substrate's, from where a common vacuum level puts them."}, "search": ["the learned potential PET-MAD, with D3's dispersion, relaxed 32 placings of 2 pairs of endings, and has a work of separation of 1.32 J/m² for this one", "Ba₂ZrO₄ ends, before relaxing and in one cell of its face, in BaO, ZrO₂ at 2.1 Å", "MoN ends, before relaxing and in one cell of its face, in N₂, Mo₄ at 0.8 Å, N₂ at 1.7 Å, N₂ at 2.5 Å"], "other_endings": ["in the same DFT with MoN ending in another arrangement of the same planes, which ranks 0.09 J/m² behind: electron barrier 1.28 eV, hole barrier 3.33 eV, dipole +2.80 eV and work of separation 0.96 J/m², with a bare work function of 4.18 eV for MoN and Mo–O nearest across (its joined cell's furthest atom, of O, moved 0.33 Å)"], "bonding": "shortest distance across 2.25 Å (Mo–O, the film's atom first); contacts within 1.17 times their covalent radii and 0.7 Å of both atoms' shortest: Mo–O 5.7 per nm² at 2.25 Å, N–Ba 11.4 per nm² at 2.89–3.00 Å, Mo–Ba 5.7 per nm² at 3.10 Å", "structure": {"cell_A": [[4.182, 4.182, 0.0], [-4.182, 4.182, 0.0], [0.0, 0.0, 46.08]], "symbols": "O Ba Zr O O Ba O O Ba Zr O O Ba O O Ba Zr O O Ba O O Ba Zr O O Ba O O Ba Zr O O Ba O O Ba Zr O O Ba O N N Mo Mo Mo Mo N N N N Mo Mo Mo Mo N N N N Mo Mo Mo Mo N N N N Mo Mo Mo Mo N N N N Mo Mo Mo Mo N N N N Mo Mo Mo Mo N N", "substrate_atoms": 42, "positions_from_the_learned_potential_A": [[4.17, 4.19, 6.66], [-2.09, 6.28, 6.78], [4.18, 4.18, 8.72], [-2.1, 4.18, 8.73], [-0.01, 2.09, 8.73], [2.09, 2.09, 10.73], [-0.01, 0.01, 10.87], [2.09, 2.09, 13.34], [0.0, 0.0, 13.47], [2.09, 2.09, 15.46], [0.0, 2.09, 15.46], [-2.09, 4.18, 15.46], [0.0, 0.0, 17.44], [2.09, 2.09, 17.57], [0.08, 8.28, 20.09], [-2.07, 6.25, 20.15], [-0.01, 0.01, 22.17], [-2.08, 4.17, 22.25], [0.01, 2.09, 22.07], [2.08, 2.09, 24.04], [-0.17, 0.18, 24.32], [-0.01, 4.19, 6.66], [-2.09, 2.09, 6.78], [-0.0, 4.18, 8.72], [2.09, 4.18, 8.73], [-0.01, 6.27, 8.73], [2.09, 6.27, 10.73], [-0.01, 4.19, 10.87], [-2.09, 2.09, 13.34], [0.0, 4.18, 13.47], [-2.09, 2.09, 15.46], [-0.0, 6.27, 15.46], [2.09, 4.18, 15.46], [0.0, 4.18, 17.44], [-2.09, 2.09, 17.57], [-0.06, 4.25, 20.09], [2.08, 6.29, 20.15], [0.01, 4.17, 22.17], [2.1, 4.18, 22.07], [0.0, 6.27, 22.26], [2.1, 6.26, 24.04], [0.18, 4.01, 24.32], [-0.9, 1.06, 39.42], [1.08, 3.26, 39.42], [1.11, 1.28, 38.7], [3.06, 3.24, 38.71], [1.29, 5.27, 38.7], [-0.93, 3.04, 38.71], [-3.07, 3.24, 38.29], [-0.93, 5.27, 38.29], [0.07, 2.19, 37.17], [2.22, 4.23, 37.17], [-2.07, 2.17, 36.49], [0.14, 4.31, 36.4], [-1.99, 6.27, 36.49], [-4.03, 4.3, 36.4], [-1.96, 4.23, 35.67], [0.07, 6.38, 35.67], [1.22, 3.15, 34.81], [-1.01, 1.21, 34.8], [-0.83, 7.5, 34.02], [-3.13, 5.21, 34.01], [-0.83, 3.32, 34.01], [1.05, 5.21, 34.02], [-1.02, 5.39, 33.24], [-2.97, 3.15, 33.23], [2.18, 4.27, 32.39], [0.1, 2.17, 32.38], [0.12, 4.27, 31.71], [-2.03, 2.18, 31.49], [0.06, 0.08, 31.71], [-1.97, 6.37, 31.49], [0.1, 6.35, 30.8], [-2.01, 4.28, 30.82], [-0.86, 1.04, 29.96], [1.05, 3.32, 29.96], [1.22, 1.22, 29.22], [3.15, 3.16, 29.19], [1.22, 5.39, 29.21], [-1.02, 3.14, 29.2], [-3.16, 3.33, 28.42], [-0.85, 5.2, 28.42], [0.09, 2.25, 27.37], [2.26, 4.27, 27.37], [-2.0, 2.2, 27.06], [-0.14, 4.34, 26.5], [-1.99, 6.36, 27.06], [-4.01, 4.03, 26.49], [-2.06, 4.25, 26.11], [0.08, 6.3, 26.11]], "relaxed_positions_A": [[4.17, 4.19, 6.66], [-2.09, 6.28, 6.78], [4.18, 4.18, 8.72], [-2.1, 4.18, 8.73], [-0.01, 2.09, 8.73], [2.09, 2.09, 10.73], [-0.01, 0.01, 10.87], [2.09, 2.09, 13.34], [0.0, 0.0, 13.47], [2.09, 2.09, 15.46], [0.0, 2.09, 15.46], [-2.09, 4.18, 15.46], [0.0, 0.0, 17.44], [2.09, 2.09, 17.57], [0.06, 8.29, 20.06], [-2.07, 6.25, 20.18], [-0.02, 0.01, 22.17], [-2.09, 4.17, 22.23], [0.0, 2.08, 22.05], [2.09, 2.09, 24.06], [-0.19, 0.16, 24.3], [-0.01, 4.19, 6.66], [-2.09, 2.09, 6.78], [-0.0, 4.18, 8.72], [2.09, 4.18, 8.73], [-0.01, 6.27, 8.73], [2.09, 6.27, 10.73], [-0.01, 4.19, 10.87], [-2.09, 2.09, 13.34], [0.0, 4.18, 13.47], [-2.09, 2.09, 15.46], [0.0, 6.27, 15.46], [2.09, 4.18, 15.46], [0.0, 4.18, 17.44], [-2.09, 2.09, 17.57], [-0.07, 4.24, 20.06], [2.07, 6.29, 20.18], [0.01, 4.16, 22.17], [2.09, 4.18, 22.05], [-0.01, 6.27, 22.23], [2.09, 6.26, 24.06], [0.17, 3.99, 24.3], [-0.89, 1.08, 39.51], [1.09, 3.28, 39.52], [1.12, 1.3, 38.8], [3.07, 3.26, 38.8], [1.3, 5.29, 38.79], [-0.92, 3.06, 38.8], [-3.06, 3.26, 38.38], [-0.92, 5.29, 38.38], [0.08, 2.21, 37.26], [2.23, 4.25, 37.26], [-2.06, 2.19, 36.59], [0.14, 4.33, 36.5], [-1.98, 6.29, 36.59], [-4.02, 4.32, 36.5], [-1.96, 4.25, 35.76], [0.08, 6.4, 35.77], [1.23, 3.17, 34.9], [-1.0, 1.22, 34.9], [-0.82, 7.52, 34.12], [-3.12, 5.23, 34.11], [-0.82, 3.34, 34.1], [1.06, 5.23, 34.12], [-1.01, 5.41, 33.33], [-2.96, 3.16, 33.33], [2.19, 4.29, 32.48], [0.11, 2.19, 32.47], [0.12, 4.29, 31.8], [-2.02, 2.19, 31.59], [0.07, 0.1, 31.8], [-1.96, 6.39, 31.59], [0.11, 6.37, 30.89], [-1.99, 4.29, 30.9], [-0.85, 1.05, 30.03], [1.05, 3.34, 30.03], [1.23, 1.23, 29.33], [3.16, 3.17, 29.29], [1.23, 5.41, 29.32], [-1.02, 3.15, 29.3], [-3.12, 3.29, 28.51], [-0.88, 5.24, 28.51], [0.08, 2.31, 27.49], [2.31, 4.26, 27.47], [-1.96, 2.15, 27.15], [-0.18, 4.38, 26.49], [-2.03, 6.4, 27.15], [-3.98, 4.0, 26.48], [-2.08, 4.25, 26.13], [0.07, 6.28, 26.13]], "largest_force_eV_per_A": 0.075}, "run_times": ["structure search with the learned potential PET-MAD and D3 (90 atoms): 275 s on 16 vCPUs (AMD EPYC).", "r²SCAN+rVV10 potentials and edges of a bulk crystal in our DFT code (7 atoms): 8 s on 16 vCPUs (AMD EPYC).", "HSE06 band edges of a bulk crystal in our DFT code (7 atoms): 9 s on 16 vCPUs (AMD EPYC).", "r²SCAN+rVV10 relaxation of a slab in our DFT code, 2 runs (90 atoms): 2,100 to 2,993 s each on 16 vCPUs (Intel Xeon).", "r²SCAN+rVV10 single point of a slab in our DFT code, 5 runs (42 to 90 atoms): 39 to 524 s each on 16 vCPUs (Intel Xeon).", "r²SCAN+rVV10 relaxation of a slab in our DFT code, 3 runs (42 to 48 atoms): 61 to 237 s each on 16 vCPUs (Intel Xeon)."]}